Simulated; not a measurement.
{"material": "I-42d SiO₂(110) on R-3m CaCN₂(01-12)", "family": "junctions of semiconductors and insulators", "design": {"substrate": "CaCN2", "film": "SiO2 I-42d", "fit": 1}, "method": "One abrupt interface between two stoichiometric slabs in vacuum, at 0 K, with the film strained to the substrate. Indices are on the axes of each space group's standard setting. Each crystal was relaxed beforehand in r²SCAN+rVV10 in VASP. The learned potential PET-MAD ranked its faces and endings, and with D3 chose the arrangement, and but for magnetic metals and some other magnets set the film's thinning and inner displacements and each slab's far face, which DFT holds as they are. r²SCAN+rVV10 in our DFT code (PAW, 480 eV, dipole correction) relaxed up to 6 Å on each side of the interface, and the same atoms of each slab alone, for up to three pairs of endings. The values are those of the pair with the highest work of separation less the cost of its two cuts, which is the potential's less what the bare slabs gain in DFT. Band edges are those of the unstrained bulk crystals in HSE06, plus any spin–orbit shift from r²SCAN in VASP, lined up by the atoms' potentials in each slab's middle, and followed to the interface along any field there.", "check_against_measurements": {"summary": "The valence offsets were compared with published measurements on 103 pairs, whatever face was measured, and the conduction offsets on 40, many of them derived from measured gaps. They were 0.91 and 0.93 eV off (root mean square). Half of the valence offsets were within 0.38 eV, but 19 missed by over 1 eV, and the worst by 3.9 eV. Sorted afterwards, those with a face that is said to be made neutral by a partly filled plane, or with a warning of a field, did no better than predicting no change, and those with a gap of over 6 eV were about 1.2 eV off. The work and the dipole are unchecked. About a fifth of the library was added after this comparison: most of its magnets, ordered alloys and semimetals, every crystal of over 24 atoms, and those with Pr, Nd or a noble gas.", "properties": {"valence offset": {"bar": "missed, with a mean error in a change of 0.92 eV, against a bar of 0.35 and 1.76 for predicting no change", "least_change_taken_as_resolved": "0.95 eV"}, "conduction offset": {"bar": "missed, with a mean error in a change of 0.70 eV, against a bar of 0.35 and 1.42 for predicting no change", "least_change_taken_as_resolved": "0.95 eV"}}}, "known_limit": "Our DFT code often warns that a k-mesh, which is shifted off Γ, lacks the crystal's symmetry. For 107 bulk crystals with that warning, the HSE06 gaps were within 0.1 eV of VASP's. Its effect on the slabs is untested.", "warnings": ["Nothing tests how far the two crystals would react in time, or whether this interface could be grown. Other faces, endings or oxygen contents can give very different values."], "caution": "Some of these results are doubtful; see the notes after them.", "substrate": {"formula": "CaCN2", "space_group": "R-3m", "lattice_lengths_A": [3.667, 3.667, 14.834], "face": "(01-12)", "cells_in_the_ending": 1, "outer_planes_before_relaxing": "N, CaC at 0.5 Å, N at 1.0 Å, N at 2.9 Å", "on_the_relaxed_bare_face": "each element's outermost atom lies at a depth of 0.0 Å for N, 0.4 Å for C and 0.4 Å for Ca", "hse06_gap_eV": 4.85, "r2scan_rvv10_gap_without_spin_orbit_coupling_eV": 3.92, "spin_orbit_coupling_included": false, "bare_ionisation_energy_eV": 5.4, "bare_electron_affinity_eV": 0.55}, "film": {"formula": "SiO2", "space_group": "I-42d", "lattice_lengths_A": [4.886, 4.886, 7.298], "face": "(110)", "cells_in_the_ending": 1, "outer_planes_before_relaxing": "O, Si at 0.5 Å, O at 1.0 Å, O at 1.7 Å", "on_the_relaxed_bare_face": "each element's outermost atom lies at a depth of 0.0 Å for O and 1.2 Å for Si", "note": "The lattice lengths are the unstrained crystal's, and the bare levels the strained film's.", "hse06_gap_eV": 7.83, "r2scan_rvv10_gap_without_spin_orbit_coupling_eV": 6.53, "spin_orbit_coupling_included": false, "bare_ionisation_energy_eV": 9.66, "bare_electron_affinity_eV": 1.83}, "fit": "3 cells of SiO₂(110) on 4 of CaCN₂(01-12), with [001] along [2-1-10], in 78.9 Å² and 211 atoms; the film is strained by +3.8% and +0.5% in the plane and −0.9% along its normal", "values": {"valence_offset_eV": -2.94, "conduction_offset_eV": 0.04, "work_of_separation_J_per_m2": 1.02, "shortest_distance_across_A": 1.75, "interface_dipole_eV": 1.32, "alignment": "between types I and II, as the two conduction edges are nearly level"}, "standard_errors": {}, "definitions": {"valence_offset_eV": "The film's valence edge less the substrate's.", "conduction_offset_eV": "The film's conduction edge less the substrate's.", "work_of_separation_J_per_m2": "The energy to part the interface into two relaxed slabs, with the film still strained.", "shortest_distance_across_A": "The shortest distance between an atom of the substrate and one of the film.", "interface_dipole_eV": "How far joining raises the film's levels against the substrate's, from where a common vacuum level puts them."}, "search": ["the learned potential PET-MAD, with D3's dispersion, relaxed 32 placings, and has a work of separation of 1.68 J/m² for this one", "CaCN₂ ends, before relaxing and in one cell of its face, in N, CaC at 0.5 Å, N at 1.0 Å, N at 2.9 Å", "SiO₂ ends, before relaxing and in one cell of its face, in O, Si at 0.5 Å, O at 1.0 Å, O at 1.7 Å"], "other_endings": [], "bonding": "shortest distance across 1.75 Å (Si–N, the film's atom first); contacts within 1.17 times their covalent radii and 0.7 Å of both atoms' shortest: Si–N 2.5 per nm² at 1.75–1.82 Å, O–Ca 3.8 per nm² at 2.19–2.36 Å", "structure": {"cell_A": [[-7.334, 0.0, 0.0], [-3.667, -10.758, 0.0], [0.0, 0.0, 51.2]], "symbols": "N Ca C N N Ca C N N Ca C N N Ca C N N Ca C N N Ca C N N Ca C N N Ca C N N Ca C N N Ca C N N Ca C N N Ca C N N Ca C N N Ca C N N Ca C N N Ca C N N Ca C N N Ca C N N Ca C N N Ca C N N Ca C N N Ca C N N Ca C N N Ca C N N Ca C N N Ca C N N Ca C N N Ca C N O Si O O Si O O Si O O Si O O Si O O Si O O Si O O Si O O Si O O Si O O Si O O Si O O Si O O Si O O Si O O Si O O Si O O Si O O Si O O Si O O Si O O Si O O Si O O Si O O Si O O Si O O Si O O Si O O Si O O Si O O Si O O Si O O Si O", "substrate_atoms": 112, "positions_from_the_learned_potential_A": [[-5.5, -3.7, 6.58], [-7.33, -2.23, 7.02], [-5.5, -4.86, 6.94], [-5.5, -0.65, 7.33], [-7.33, -2.41, 9.42], [-5.5, -0.86, 9.84], [-7.33, -3.55, 9.88], [-3.67, -4.68, 10.34], [-5.5, -1.18, 12.3], [-7.33, -5.0, 12.78], [-5.5, -2.31, 12.78], [-5.5, -3.44, 13.27], [-7.33, -5.31, 15.22], [-5.5, -3.75, 15.7], [-7.33, -1.06, 15.7], [-3.67, -2.19, 16.19], [-5.5, -4.06, 18.14], [-7.33, -2.5, 18.62], [-5.5, -5.19, 18.62], [-5.5, -0.94, 19.11], [-7.35, -2.83, 21.08], [-5.5, -1.19, 21.5], [-7.34, -3.94, 21.61], [-3.7, -5.02, 22.05], [-5.5, -1.76, 23.71], [-7.4, -5.5, 24.79], [-5.56, -2.85, 24.26], [-5.62, -3.94, 24.81], [-1.83, -3.7, 6.58], [-3.66, -2.23, 7.02], [-1.83, -4.86, 6.94], [-1.83, -0.65, 7.33], [-3.67, -2.41, 9.42], [-1.83, -0.86, 9.84], [-3.67, -3.55, 9.88], [-7.33, -4.68, 10.34], [-1.83, -1.18, 12.3], [-3.67, -5.0, 12.78], [-1.83, -2.31, 12.78], [-1.83, -3.44, 13.27], [-3.67, -5.31, 15.22], [-1.83, -3.75, 15.7], [-3.67, -1.06, 15.7], [-7.33, -2.19, 16.19], [-1.83, -4.06, 18.14], [-3.67, -2.5, 18.62], [-1.83, -5.19, 18.62], [-1.83, -0.94, 19.11], [-3.63, -2.78, 21.05], [-1.8, -1.26, 21.59], [-3.68, -3.9, 21.55], [-7.35, -5.05, 22.14], [-1.79, -1.6, 24.36], [-3.79, -5.38, 24.44], [-2.01, -2.63, 24.94], [-2.24, -3.72, 25.51], [-5.5, -9.08, 6.58], [-7.33, -7.61, 7.02], [-5.5, -10.24, 6.94], [-5.5, -6.03, 7.33], [-7.33, -7.79, 9.42], [-5.5, -6.23, 9.84], [-7.33, -8.93, 9.88], [-3.67, -10.06, 10.34], [-5.5, -6.56, 12.3], [-7.33, -10.38, 12.78], [-5.5, -7.69, 12.78], [-5.5, -8.82, 13.27], [-7.33, -10.69, 15.22], [-5.5, -9.13, 15.7], [-7.33, -6.44, 15.7], [-3.67, -7.57, 16.19], [-5.5, -9.44, 18.14], [-7.33, -7.88, 18.62], [-5.5, -10.57, 18.62], [-5.5, -6.32, 19.11], [-7.35, -8.21, 21.09], [-5.52, -6.6, 21.5], [-7.29, -9.32, 21.62], [-3.73, -10.43, 22.18], [-5.35, -7.14, 23.81], [-7.43, -10.7, 24.61], [-5.36, -8.07, 24.56], [-5.42, -8.98, 25.43], [-9.17, -9.08, 6.58], [-3.66, -7.61, 7.02], [-9.16, -10.24, 6.94], [-9.16, -6.03, 7.33], [-3.67, -7.79, 9.42], [-9.17, -6.23, 9.84], [-3.67, -8.93, 9.88], [-7.33, -10.06, 10.34], [-9.17, -6.56, 12.3], [-3.67, -10.38, 12.78], [-9.17, -7.69, 12.78], [-9.17, -8.82, 13.27], [-3.67, -10.69, 15.22], [-9.17, -9.13, 15.7], [-3.67, -6.44, 15.7], [-7.33, -7.57, 16.19], [-9.17, -9.44, 18.14], [-3.67, -7.88, 18.62], [-9.17, -10.57, 18.62], [-9.17, -6.32, 19.11], [-3.68, -8.22, 21.1], [-9.18, -6.6, 21.59], [-3.7, -9.32, 21.65], [-7.23, -10.43, 22.13], [-9.27, -6.73, 24.02], [-7.02, -0.11, 24.68], [-9.21, -7.94, 24.27], [-9.15, -9.13, 24.48], [-7.06, -5.94, 44.62], [-6.3, -4.86, 43.88], [-6.75, -3.34, 43.61], [-4.92, -5.07, 43.08], [-4.01, -6.26, 42.47], [-8.59, -3.87, 41.88], [-6.78, -2.05, 41.29], [-5.88, -8.02, 40.71], [-6.8, -6.8, 40.2], [-8.64, -5.01, 39.5], [-7.73, -6.25, 38.99], [-4.97, -3.9, 38.48], [-6.81, -5.69, 37.79], [-5.9, -4.45, 37.28], [-6.8, -3.22, 36.77], [-4.97, -5.01, 36.08], [-4.07, -6.25, 35.57], [-8.64, -3.9, 35.06], [-6.81, -2.1, 34.37], [-5.9, -8.04, 33.86], [-6.8, -6.8, 33.35], [-8.64, -5.01, 32.66], [-7.73, -6.25, 32.15], [-4.94, -3.88, 31.53], [-6.74, -5.78, 30.98], [-5.9, -4.54, 30.4], [-6.96, -3.41, 29.94], [-5.05, -5.15, 29.17], [-4.12, -6.26, 28.46], [-1.53, -3.64, 28.1], [-6.63, -2.23, 27.66], [-6.13, -8.13, 26.88], [-7.05, -6.96, 26.39], [-3.39, -2.35, 44.62], [-2.63, -1.27, 43.88], [-6.75, -10.51, 43.61], [-1.25, -1.49, 43.08], [-7.68, -2.68, 42.47], [-4.92, -0.29, 41.88], [-6.78, -9.22, 41.29], [-2.21, -4.43, 40.71], [-3.13, -3.21, 40.2], [-4.97, -1.43, 39.5], [-4.07, -2.66, 38.99], [-1.31, -0.31, 38.48], [-3.14, -2.1, 37.79], [-2.23, -0.87, 37.28], [-6.8, -10.39, 36.77], [-1.31, -1.43, 36.08], [-7.73, -2.66, 35.57], [-4.97, -0.31, 35.06], [-6.81, -9.27, 34.37], [-2.23, -4.45, 33.86], [-3.14, -3.22, 33.35], [-4.97, -1.43, 32.66], [-4.07, -2.66, 32.15], [-1.23, -0.39, 31.73], [-3.11, -2.08, 30.96], [-2.16, -0.86, 30.51], [-6.62, -10.28, 30.07], [-1.21, -1.37, 29.3], [-7.74, -2.66, 28.75], [-4.81, -0.55, 28.66], [-6.79, -9.45, 27.59], [-2.83, -3.81, 27.17], [-3.97, -2.7, 27.43], [-3.39, -9.52, 44.62], [-9.96, -8.45, 43.88], [-3.08, -6.93, 43.61], [-8.59, -8.66, 43.08], [-7.68, -9.85, 42.47], [-4.92, -7.46, 41.88], [-3.11, -5.64, 41.29], [-5.88, -0.85, 40.71], [-10.47, -10.38, 40.2], [-4.97, -8.6, 39.5], [-4.07, -9.83, 38.99], [-8.64, -7.48, 38.48], [-10.48, -9.27, 37.79], [-9.57, -8.04, 37.28], [-3.14, -6.8, 36.77], [-8.64, -8.6, 36.08], [-7.73, -9.83, 35.57], [-4.97, -7.48, 35.06], [-3.14, -5.69, 34.37], [-5.9, -0.87, 33.86], [-10.47, -10.39, 33.35], [-4.97, -8.6, 32.66], [-4.07, -9.83, 32.15], [-8.73, -7.38, 31.55], [-3.21, -9.2, 30.92], [-9.6, -8.02, 30.34], [-3.09, -6.86, 29.56], [-8.6, -8.7, 29.27], [-7.65, -9.93, 28.88], [-4.88, -7.52, 27.78], [-3.37, -5.36, 27.27], [-5.16, -1.55, 27.42], [-5.23, -0.68, 26.11]], "relaxed_positions_A": [[-5.5, -3.7, 6.58], [-7.33, -2.23, 7.02], [-5.5, -4.86, 6.94], [-5.5, -0.65, 7.33], [-7.33, -2.41, 9.42], [-5.5, -0.86, 9.84], [-7.33, -3.55, 9.88], [-3.67, -4.68, 10.34], [-5.5, -1.18, 12.3], [-7.33, -5.0, 12.78], [-5.5, -2.31, 12.78], [-5.5, -3.44, 13.27], [-7.33, -5.31, 15.22], [-5.5, -3.75, 15.7], [-7.33, -1.06, 15.7], [-3.67, -2.19, 16.19], [-5.5, -4.06, 18.14], [-7.33, -2.5, 18.62], [-5.5, -5.19, 18.62], [-5.5, -0.94, 19.11], [-7.34, -2.83, 21.06], [-5.49, -1.18, 21.5], [-7.34, -3.95, 21.59], [-3.7, -5.03, 22.02], [-5.45, -1.75, 23.69], [-7.37, -5.55, 24.73], [-5.55, -2.86, 24.23], [-5.63, -3.94, 24.78], [-1.83, -3.7, 6.58], [-3.66, -2.23, 7.02], [-1.83, -4.86, 6.94], [-1.83, -0.65, 7.33], [-3.67, -2.41, 9.42], [-1.83, -0.86, 9.84], [-3.67, -3.55, 9.88], [-7.33, -4.68, 10.34], [-1.83, -1.18, 12.3], [-3.67, -5.0, 12.78], [-1.83, -2.31, 12.78], [-1.83, -3.44, 13.27], [-3.67, -5.31, 15.22], [-1.83, -3.75, 15.7], [-3.67, -1.06, 15.7], [-7.33, -2.19, 16.19], [-1.83, -4.06, 18.14], [-3.67, -2.5, 18.62], [-1.83, -5.19, 18.62], [-1.83, -0.94, 19.11], [-3.63, -2.78, 21.04], [-1.8, -1.25, 21.57], [-3.67, -3.9, 21.53], [-7.36, -5.06, 22.11], [-1.78, -1.59, 24.32], [-3.79, -5.36, 24.4], [-2.03, -2.6, 24.91], [-2.28, -3.69, 25.49], [-5.5, -9.08, 6.58], [-7.33, -7.61, 7.02], [-5.5, -10.24, 6.94], [-5.5, -6.03, 7.33], [-7.33, -7.79, 9.42], [-5.5, -6.23, 9.84], [-7.33, -8.93, 9.88], [-3.67, -10.06, 10.34], [-5.5, -6.56, 12.3], [-7.33, -10.38, 12.78], [-5.5, -7.69, 12.78], [-5.5, -8.82, 13.27], [-7.33, -10.69, 15.22], [-5.5, -9.13, 15.7], [-7.33, -6.44, 15.7], [-3.67, -7.57, 16.19], [-5.5, -9.44, 18.14], [-7.33, -7.88, 18.62], [-5.5, -10.57, 18.62], [-5.5, -6.32, 19.11], [-7.35, -8.2, 21.08], [-5.53, -6.59, 21.48], [-7.28, -9.32, 21.59], [-3.72, -10.44, 22.16], [-5.37, -7.12, 23.8], [-7.42, -10.71, 24.56], [-5.37, -8.05, 24.55], [-5.42, -8.96, 25.41], [-9.17, -9.08, 6.58], [-3.66, -7.61, 7.02], [-9.16, -10.24, 6.94], [-9.16, -6.03, 7.33], [-3.67, -7.79, 9.42], [-9.17, -6.23, 9.84], [-3.67, -8.93, 9.88], [-7.33, -10.06, 10.34], [-9.17, -6.56, 12.3], [-3.67, -10.38, 12.78], [-9.17, -7.69, 12.78], [-9.17, -8.82, 13.27], [-3.67, -10.69, 15.22], [-9.17, -9.13, 15.7], [-3.67, -6.44, 15.7], [-7.33, -7.57, 16.19], [-9.17, -9.44, 18.14], [-3.67, -7.88, 18.62], [-9.17, -10.57, 18.62], [-9.17, -6.32, 19.11], [-3.68, -8.23, 21.08], [-9.18, -6.61, 21.57], [-3.7, -9.33, 21.62], [-7.23, -10.44, 22.09], [-9.29, -6.73, 23.99], [-7.0, -0.12, 24.67], [-9.22, -7.95, 24.21], [-9.14, -9.14, 24.4], [-7.07, -5.93, 44.6], [-6.31, -4.85, 43.86], [-6.76, -3.34, 43.59], [-4.93, -5.07, 43.06], [-4.02, -6.25, 42.44], [-8.6, -3.87, 41.86], [-6.79, -2.05, 41.26], [-5.89, -8.01, 40.69], [-6.81, -6.79, 40.17], [-8.65, -5.01, 39.48], [-7.75, -6.24, 38.97], [-4.99, -3.89, 38.46], [-6.82, -5.68, 37.77], [-5.91, -4.45, 37.26], [-6.82, -3.21, 36.75], [-4.99, -5.01, 36.06], [-4.08, -6.24, 35.55], [-8.65, -3.89, 35.04], [-6.82, -2.09, 34.35], [-5.91, -8.03, 33.84], [-6.82, -6.8, 33.32], [-8.65, -5.01, 32.64], [-7.75, -6.24, 32.13], [-4.95, -3.87, 31.51], [-6.75, -5.76, 30.96], [-5.91, -4.53, 30.38], [-6.96, -3.4, 29.9], [-5.06, -5.14, 29.16], [-4.12, -6.25, 28.44], [-1.53, -3.62, 28.07], [-6.64, -2.2, 27.63], [-6.12, -8.12, 26.87], [-7.05, -6.95, 26.38], [-3.4, -2.34, 44.6], [-2.64, -1.27, 43.86], [-6.76, -10.51, 43.59], [-1.26, -1.48, 43.06], [-7.69, -2.67, 42.44], [-4.93, -0.28, 41.86], [-6.79, -9.22, 41.26], [-2.22, -4.43, 40.69], [-3.14, -3.2, 40.17], [-4.99, -1.42, 39.48], [-4.08, -2.65, 38.97], [-1.32, -0.3, 38.46], [-3.16, -2.09, 37.77], [-2.25, -0.86, 37.26], [-6.82, -10.38, 36.75], [-1.32, -1.42, 36.06], [-7.75, -2.65, 35.55], [-4.99, -0.3, 35.04], [-6.82, -9.27, 34.35], [-2.25, -4.45, 33.84], [-3.15, -3.21, 33.32], [-4.99, -1.42, 32.64], [-4.08, -2.65, 32.13], [-1.24, -0.39, 31.71], [-3.12, -2.08, 30.95], [-2.17, -0.86, 30.49], [-6.63, -10.28, 30.07], [-1.21, -1.35, 29.27], [-7.74, -2.64, 28.72], [-4.82, -0.53, 28.64], [-6.78, -9.43, 27.59], [-2.84, -3.8, 27.15], [-3.98, -2.7, 27.43], [-3.4, -9.52, 44.6], [-9.98, -8.44, 43.86], [-3.09, -6.92, 43.59], [-8.6, -8.65, 43.06], [-7.69, -9.84, 42.44], [-4.93, -7.45, 41.86], [-3.13, -5.63, 41.26], [-5.89, -0.84, 40.69], [-10.48, -10.37, 40.17], [-4.99, -8.59, 39.48], [-4.08, -9.83, 38.97], [-8.65, -7.48, 38.46], [-10.49, -9.27, 37.77], [-9.58, -8.03, 37.26], [-3.15, -6.8, 36.75], [-8.65, -8.59, 36.06], [-7.75, -9.83, 35.55], [-4.99, -7.48, 35.04], [-3.16, -5.68, 34.35], [-5.91, -0.86, 33.84], [-10.48, -10.38, 33.32], [-4.99, -8.59, 32.64], [-4.08, -9.83, 32.13], [-8.74, -7.38, 31.54], [-3.22, -9.2, 30.9], [-9.6, -8.02, 30.33], [-3.09, -6.84, 29.55], [-8.61, -8.69, 29.26], [-7.65, -9.92, 28.87], [-4.87, -7.51, 27.77], [-3.37, -5.35, 27.26], [-5.16, -1.53, 27.4], [-5.2, -0.66, 26.09]], "largest_force_eV_per_A": 0.055}, "notes_on_the_results": {"warnings": ["The joined cell has rearranged, moving an atom of O in SiO₂ by 2.0 Å, and another search could end elsewhere.", "Alone, the slab of SiO₂ has rearranged, moving an atom of O by 2.7 Å. Its bare levels are that slab's, and the work is measured against it."]}, "run_times": ["structure search with the learned potential PET-MAD and D3 (211 atoms): 792 s on 16 vCPUs (AMD EPYC).", "r²SCAN+rVV10 potentials and edges of a bulk crystal in our DFT code, 2 runs (4 to 6 atoms): 5 to 6 s each on 16 vCPUs (AMD EPYC).", "HSE06 band edges of a bulk crystal in our DFT code, 2 runs (4 to 6 atoms): 8 s each on 16 vCPUs (AMD EPYC, Intel Xeon).", "r²SCAN+rVV10 relaxation of a slab in our DFT code, 3 runs (99 to 211 atoms): 77 to 235 s each on 16 vCPUs (AMD EPYC, Intel Xeon).", "r²SCAN+rVV10 single point of a slab in our DFT code, 3 runs (99 to 211 atoms): 60 to 191 s each on 16 vCPUs (AMD EPYC, Intel Xeon)."]}